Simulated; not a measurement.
{"material": "P6₃/m PrBr₃(11-20) on F-43m YNiSb(100)", "family": "junctions of semiconductors and insulators", "design": {"substrate": "YNiSb", "film": "PrBr3", "fit": 1}, "method": "One abrupt interface between two stoichiometric slabs in vacuum, at 0 K, with the film strained to the substrate. Indices are on the axes of each space group's standard setting. Each crystal was relaxed beforehand in r²SCAN+rVV10 in VASP. The learned potential PET-MAD ranked its faces and endings, and with D3 chose the arrangement, and but for magnetic metals and some other magnets set the film's thinning and inner displacements and each slab's far face, which DFT holds as they are. r²SCAN+rVV10 in our DFT code (PAW, 480 eV, dipole correction) relaxed up to 6 Å on each side of the interface, and the same atoms of each slab alone, for up to three pairs of endings. The values are those of the pair with the highest work of separation less the cost of its two cuts, which is the potential's less what the bare slabs gain in DFT. Band edges are those of the unstrained bulk crystals in HSE06, plus any spin–orbit shift from r²SCAN in VASP, lined up by the atoms' potentials in each slab's middle, and followed to the interface along any field there.", "check_against_measurements": {"summary": "The valence offsets were compared with published measurements on 103 pairs, whatever face was measured, and the conduction offsets on 40, many of them derived from measured gaps. They were 0.91 and 0.93 eV off (root mean square). Half of the valence offsets were within 0.38 eV, but 19 missed by over 1 eV, and the worst by 3.9 eV. Sorted afterwards, those with a face that is said to be made neutral by a partly filled plane, or with a warning of a field, did no better than predicting no change, and those with a gap of over 6 eV were about 1.2 eV off. The work and the dipole are unchecked. About a fifth of the library was added after this comparison: most of its magnets, ordered alloys and semimetals, every crystal of over 24 atoms, and those with Pr, Nd or a noble gas.", "properties": {"valence offset": {"bar": "missed, with a mean error in a change of 0.92 eV, against a bar of 0.35 and 1.76 for predicting no change", "least_change_taken_as_resolved": "0.95 eV"}, "conduction offset": {"bar": "missed, with a mean error in a change of 0.70 eV, against a bar of 0.35 and 1.42 for predicting no change", "least_change_taken_as_resolved": "0.95 eV"}}}, "known_limit": "Our DFT code often warns that a k-mesh, which is shifted off Γ, lacks the crystal's symmetry. For 107 bulk crystals with that warning, the HSE06 gaps were within 0.1 eV of VASP's. Its effect on the slabs is untested.", "warnings": ["The 4f electrons of Pr are held in the core, as for a trivalent atom, by pslibrary's PAW files with an added f projector that was set by agreement with VASP.", "In real PrBr₃, 4f levels can lie inside this gap, which may then be narrower by over 1 eV, with a higher valence edge, and neither code has them.", "Nothing tests how far the two crystals would react in time, or whether this interface could be grown. Other faces, endings or oxygen contents can give very different values."], "caution": "Some of these results are doubtful; see the notes after them.", "substrate": {"formula": "YNiSb", "space_group": "F-43m", "lattice_lengths_A": [6.312, 6.312, 6.312], "face": "(100)", "cells_in_the_ending": 2, "outer_planes_before_relaxing": "Ni, Y₂Sb₂ at 1.6 Å", "on_the_relaxed_bare_face": "each element's outermost atom lies at a depth of 0.0 Å for Ni, 1.1 Å for Sb and 1.1 Å for Y", "hse06_gap_eV": 0.4, "r2scan_rvv10_gap_without_spin_orbit_coupling_eV": 0.4, "spin_orbit_coupling_included": true, "bare_ionisation_energy_eV": 3.83, "bare_electron_affinity_eV": 3.42}, "film": {"formula": "PrBr3", "space_group": "P6_3/m", "lattice_lengths_A": [7.934, 7.934, 4.442], "face": "(11-20)", "cells_in_the_ending": 1, "outer_planes_before_relaxing": "Br, Br at 0.8 Å, Br at 1.3 Å, Pr₂ at 2.1 Å (the cut goes through a plane of Br₂, and leaves it partly filled, with Br)", "on_the_relaxed_bare_face": "each element's outermost atom lies at a depth of 0.0 Å for Br and 2.0 Å for Pr", "note": "The lattice lengths are the unstrained crystal's, and the bare levels the strained film's.", "hse06_gap_eV": 4.31, "r2scan_rvv10_gap_without_spin_orbit_coupling_eV": 3.87, "spin_orbit_coupling_included": true, "bare_ionisation_energy_eV": 7.7, "bare_electron_affinity_eV": 3.39}, "fit": "2 cells of PrBr₃(11-20) on 6 of YNiSb(100), with [0001] along [01-1], in 119.5 Å² and 206 atoms; the film is strained by +0.5% and −2.6% in the plane and +0.9% along its normal", "values": {"valence_offset_eV": -3.43, "conduction_offset_eV": 0.48, "work_of_separation_J_per_m2": 0.7, "shortest_distance_across_A": 2.48, "interface_dipole_eV": 0.45, "alignment": "straddling (type I), with the lower conduction edge in YNiSb and the higher valence edge in YNiSb"}, "standard_errors": {}, "definitions": {"valence_offset_eV": "The film's valence edge less the substrate's.", "conduction_offset_eV": "The film's conduction edge less the substrate's.", "work_of_separation_J_per_m2": "The energy to part the interface into two relaxed slabs, with the film still strained.", "shortest_distance_across_A": "The shortest distance between an atom of the substrate and one of the film.", "interface_dipole_eV": "How far joining raises the film's levels against the substrate's, from where a common vacuum level puts them."}, "search": ["the learned potential PET-MAD, with D3's dispersion, relaxed 32 placings, and has a work of separation of 0.90 J/m² for this one", "YNiSb(100) is made neutral by a partly filled outer plane, and ends, before relaxing and in 2 cells of its face, in Ni, Y₂Sb₂ at 1.6 Å", "PrBr₃ ends, before relaxing and in one cell of its face, in Br, Br at 0.8 Å, Br at 1.3 Å, Pr₂ at 2.1 Å (the cut goes through a plane of Br₂, and leaves it partly filled, with Br)", "the potential has no spin, and was given La in place of Pr"], "other_endings": [], "bonding": "shortest distance across 2.48 Å (Br–Ni, the film's atom first); contacts within 1.17 times their covalent radii and 0.7 Å of both atoms' shortest: Br–Ni 5.0 per nm² at 2.48–2.69 Å, Br–Y 5.0 per nm² at 2.81–2.96 Å, Pr–Ni 1.7 per nm² at 3.02–3.26 Å, Pr–Sb 0.8 per nm² at 3.82 Å", "structure": {"cell_A": [[0.0, 8.927, 0.0], [-13.39, -4.463, 0.0], [0.0, 0.0, 56.0]], "symbols": "Ni Y Sb Y Sb Ni Ni Y Sb Y Sb Ni Ni Y Sb Y Sb Ni Ni Y Sb Y Sb Ni Ni Y Sb Y Sb Ni Ni Y Sb Y Sb Ni Ni Y Sb Y Sb Ni Ni Y Sb Y Sb Ni Ni Y Sb Y Sb Ni Ni Y Sb Y Sb Ni Ni Y Sb Y Sb Ni Ni Y Sb Y Sb Ni Ni Y Sb Y Sb Ni Ni Y Sb Y Sb Ni Ni Y Sb Y Sb Ni Ni Y Sb Y Sb Ni Ni Y Sb Y Sb Ni Ni Y Sb Y Sb Ni Ni Y Sb Y Sb Ni Ni Y Sb Y Sb Ni Ni Y Sb Y Sb Ni Br Br Br Pr Pr Br Br Br Br Br Br Pr Pr Br Br Br Br Br Br Pr Pr Br Br Br Br Br Br Pr Pr Br Br Br Br Br Br Pr Pr Br Br Br Br Br Br Pr Pr Br Br Br Br Br Br Pr Pr Br Br Br Br Br Br Pr Pr Br Br Br Br Br Br Pr Pr Br Br Br Br Br Br Pr Pr Br Br Br", "substrate_atoms": 126, "positions_from_the_learned_potential_A": [[-11.16, 4.47, 6.82], [-9.01, 0.0, 8.0], [-11.16, 2.24, 7.95], [-8.84, 4.47, 8.0], [-6.7, 2.22, 7.95], [-8.93, -2.23, 9.57], [-8.93, 2.23, 9.57], [-11.16, -2.24, 11.13], [-8.92, 4.46, 11.13], [-11.16, 2.24, 11.13], [-8.94, 0.0, 11.13], [-11.16, 4.46, 12.7], [-6.69, 4.46, 12.7], [-8.93, 0.0, 14.28], [-11.16, 2.23, 14.28], [-8.93, 4.46, 14.28], [-11.16, -2.23, 14.28], [-8.93, -2.23, 15.85], [-8.93, 2.23, 15.85], [-6.69, 2.23, 17.43], [-8.93, 4.46, 17.43], [-11.16, 2.23, 17.43], [-8.93, 0.0, 17.43], [-11.16, 4.46, 19.01], [-6.69, 4.46, 19.01], [-8.93, 0.0, 20.59], [-11.16, 2.23, 20.59], [-8.93, 4.46, 20.59], [-11.16, -2.23, 20.59], [-8.93, -2.23, 22.17], [-8.93, 2.23, 22.17], [-6.7, 2.23, 23.77], [-8.94, 4.47, 23.72], [-6.69, 6.69, 23.76], [-8.93, -0.01, 23.72], [-11.19, 4.46, 25.31], [-6.7, 4.46, 25.31], [-8.93, -0.1, 26.83], [-11.15, 2.23, 26.87], [-8.92, 4.56, 26.83], [-6.77, 2.23, 27.01], [-9.05, 2.23, 28.29], [-2.23, 4.47, 6.82], [-0.09, 0.0, 8.0], [-2.23, 2.24, 7.95], [-13.31, 0.0, 8.0], [-11.16, -2.24, 7.95], [-13.39, 2.23, 9.57], [-0.0, 2.23, 9.57], [-2.23, 6.69, 11.13], [-13.38, -0.0, 11.13], [-2.23, 2.24, 11.13], [-0.01, 0.0, 11.13], [-2.23, 4.46, 12.7], [-11.16, -0.0, 12.7], [-0.0, 0.0, 14.28], [-2.23, 2.23, 14.28], [0.0, 4.46, 14.28], [-2.23, 6.69, 14.28], [-0.0, 6.69, 15.85], [-0.0, 2.23, 15.85], [-11.16, -2.23, 17.43], [0.0, 4.46, 17.43], [-2.23, 2.23, 17.43], [0.0, 0.0, 17.43], [-2.23, 4.46, 19.01], [-11.16, -0.0, 19.01], [-0.0, 0.0, 20.59], [-2.23, 2.23, 20.59], [0.0, 4.46, 20.59], [-2.23, 6.69, 20.59], [0.0, 6.69, 22.17], [0.0, 2.23, 22.17], [-11.17, -2.23, 23.73], [-0.0, 4.47, 23.74], [-11.16, 2.23, 23.73], [-0.0, 8.92, 23.74], [-2.21, 4.46, 25.28], [-11.19, -0.0, 25.31], [-0.03, 8.82, 26.93], [-2.13, 2.23, 26.86], [-0.03, 4.57, 26.93], [-11.21, -2.24, 26.88], [-13.25, -2.23, 28.4], [-6.69, 0.0, 6.82], [-4.55, 4.47, 8.0], [-6.7, -2.22, 7.95], [-4.38, 0.0, 8.0], [-2.23, 6.69, 7.95], [-4.46, 2.23, 9.57], [-4.46, 6.7, 9.57], [-6.69, 2.22, 11.13], [-4.46, -0.0, 11.13], [-6.7, -2.22, 11.13], [-4.47, 4.46, 11.13], [-6.69, -0.0, 12.7], [-2.23, -0.0, 12.7], [-4.46, 4.46, 14.28], [-6.69, -2.23, 14.28], [-4.46, 0.0, 14.28], [-6.69, 2.23, 14.28], [-4.46, 2.23, 15.85], [-4.46, 6.69, 15.85], [-2.23, 6.69, 17.43], [-4.46, 0.0, 17.43], [-6.69, -2.23, 17.43], [-4.46, 4.46, 17.43], [-6.69, 0.0, 19.01], [-2.23, -0.0, 19.01], [-4.46, 4.46, 20.59], [-6.69, -2.23, 20.59], [-4.46, 0.0, 20.59], [-6.69, 2.23, 20.59], [-4.46, 2.23, 22.17], [-4.46, 6.69, 22.17], [-2.23, 6.69, 23.71], [-4.46, 0.01, 23.73], [-2.22, 2.23, 23.72], [-4.46, 4.45, 23.73], [-6.7, 0.0, 25.31], [-2.21, 0.0, 25.28], [-4.45, 4.34, 26.89], [-6.63, 6.69, 26.98], [-4.44, 0.12, 26.89], [-2.29, 6.69, 26.8], [-4.45, 6.69, 28.28], [-11.31, -0.01, 49.18], [-8.32, -2.24, 48.47], [-4.88, 6.69, 48.12], [-6.61, 4.46, 47.07], [-11.17, 2.22, 47.16], [-13.14, -0.01, 46.26], [-9.49, -0.01, 45.91], [-4.18, 4.45, 45.19], [-6.94, -2.24, 44.96], [-1.64, 6.69, 44.3], [-11.44, 2.22, 43.95], [-13.34, -0.01, 43.05], [-4.47, 6.69, 43.06], [-6.39, 4.47, 42.2], [-2.8, 4.45, 41.8], [-10.88, -0.01, 41.17], [-0.24, 6.69, 40.94], [-8.33, -2.24, 40.3], [-4.73, 6.68, 39.9], [-6.65, 4.45, 39.05], [-11.17, 2.22, 39.05], [-13.09, 0.0, 38.2], [-9.49, -0.01, 37.79], [-4.19, 4.45, 37.16], [-6.94, -2.23, 36.94], [-1.63, 6.69, 36.3], [-11.43, 2.22, 35.9], [-13.34, -0.01, 35.05], [-4.47, 6.69, 35.05], [-6.47, 4.44, 34.14], [-2.8, 4.45, 33.76], [-10.92, -0.0, 32.88], [-0.26, 6.68, 32.76], [-8.35, -2.25, 31.95], [-4.8, 6.69, 32.05], [-6.51, 4.45, 31.1], [-11.28, 2.23, 30.86], [-13.29, -0.13, 29.85], [-9.31, 0.12, 29.65], [-3.95, 4.67, 29.6], [-11.31, 4.45, 49.18], [-8.32, 2.22, 48.47], [-4.88, 2.23, 48.12], [-6.61, -0.01, 47.07], [-11.17, -2.24, 47.16], [-13.14, 4.45, 46.26], [-9.49, 4.46, 45.91], [-4.18, -0.01, 45.19], [-6.94, 2.23, 44.96], [-1.64, 2.22, 44.3], [-11.44, -2.24, 43.95], [-13.34, 4.45, 43.05], [-4.47, 2.22, 43.06], [-6.39, 0.0, 42.2], [-2.8, -0.01, 41.8], [-10.88, 4.45, 41.17], [-0.24, 2.23, 40.94], [-8.33, 2.23, 40.3], [-4.73, 2.22, 39.9], [-6.65, -0.01, 39.05], [-11.17, -2.24, 39.05], [-13.09, 4.47, 38.2], [-9.49, 4.45, 37.79], [-4.19, -0.01, 37.16], [-6.94, 2.23, 36.94], [-1.63, 2.23, 36.3], [-11.43, -2.25, 35.9], [-13.34, 4.45, 35.05], [-4.47, 2.22, 35.05], [-6.47, 0.01, 34.14], [-2.8, -0.0, 33.75], [-10.92, 4.45, 32.88], [-0.23, 2.22, 32.83], [-8.31, 2.22, 32.13], [-4.7, 2.22, 31.85], [-6.52, -0.0, 31.11], [-11.31, -2.24, 30.83], [-13.28, -4.36, 29.85], [-9.31, 4.33, 29.65], [-3.96, -0.22, 29.6]], "relaxed_positions_A": [[-11.16, 4.47, 6.82], [-9.01, 0.0, 8.0], [-11.16, 2.24, 7.95], [-8.84, 4.47, 8.0], [-6.7, 2.22, 7.95], [-8.93, -2.23, 9.57], [-8.93, 2.23, 9.57], [-11.16, -2.24, 11.13], [-8.92, 4.46, 11.13], [-11.16, 2.24, 11.13], [-8.94, 0.0, 11.13], [-11.16, 4.46, 12.7], [-6.69, 4.46, 12.7], [-8.93, 0.0, 14.28], [-11.16, 2.23, 14.28], [-8.93, 4.46, 14.28], [-11.16, -2.23, 14.28], [-8.93, -2.23, 15.85], [-8.93, 2.23, 15.85], [-6.69, 2.23, 17.43], [-8.93, 4.46, 17.43], [-11.16, 2.23, 17.43], [-8.93, 0.0, 17.43], [-11.16, 4.46, 19.01], [-6.69, 4.46, 19.01], [-8.93, 0.0, 20.59], [-11.16, 2.23, 20.59], [-8.93, 4.46, 20.59], [-11.16, -2.23, 20.59], [-8.93, -2.23, 22.17], [-8.93, 2.23, 22.17], [-6.7, 2.23, 23.76], [-8.93, 4.47, 23.73], [-6.68, 6.69, 23.76], [-8.93, -0.01, 23.73], [-11.18, 4.46, 25.32], [-6.7, 4.46, 25.31], [-8.93, -0.13, 26.83], [-11.14, 2.23, 26.91], [-8.93, 4.58, 26.83], [-6.77, 2.23, 27.01], [-9.03, 2.23, 28.3], [-2.23, 4.47, 6.82], [-0.09, 0.0, 8.0], [-2.23, 2.24, 7.95], [-13.31, 0.0, 8.0], [-11.16, -2.24, 7.95], [-13.39, 2.23, 9.57], [-0.0, 2.23, 9.57], [-2.23, 6.69, 11.13], [-13.38, -0.0, 11.13], [-2.23, 2.24, 11.13], [-0.01, 0.0, 11.13], [-2.23, 4.46, 12.7], [-11.16, 0.0, 12.7], [0.0, 0.0, 14.28], [-2.23, 2.23, 14.28], [0.0, 4.46, 14.28], [-2.23, 6.69, 14.28], [0.0, 6.69, 15.85], [0.0, 2.23, 15.85], [-11.16, -2.23, 17.43], [0.0, 4.46, 17.43], [-2.23, 2.23, 17.43], [0.0, 0.0, 17.43], [-2.23, 4.46, 19.01], [-11.16, 0.0, 19.01], [0.0, 0.0, 20.59], [-2.23, 2.23, 20.59], [0.0, 4.46, 20.59], [-2.23, 6.69, 20.59], [0.0, 6.69, 22.17], [0.0, 2.23, 22.17], [-11.18, -2.23, 23.75], [-0.01, 4.48, 23.75], [-11.16, 2.23, 23.74], [-0.01, 8.91, 23.75], [-2.23, 4.47, 25.3], [-11.18, -0.0, 25.32], [-0.04, 8.8, 26.94], [-2.13, 2.23, 26.9], [-0.04, 4.59, 26.94], [-11.22, -2.23, 26.92], [-13.28, -2.23, 28.35], [-6.69, 0.0, 6.82], [-4.55, 4.47, 8.0], [-6.7, -2.22, 7.95], [-4.38, 0.0, 8.0], [-2.23, 6.69, 7.95], [-4.46, 2.23, 9.57], [-4.46, 6.7, 9.57], [-6.69, 2.22, 11.13], [-4.46, -0.0, 11.13], [-6.7, -2.22, 11.13], [-4.47, 4.46, 11.13], [-6.69, 0.0, 12.7], [-2.23, 0.0, 12.7], [-4.46, 4.46, 14.28], [-6.69, -2.23, 14.28], [-4.46, 0.0, 14.28], [-6.69, 2.23, 14.28], [-4.46, 2.23, 15.85], [-4.46, 6.69, 15.85], [-2.23, 6.69, 17.43], [-4.46, 0.0, 17.43], [-6.69, -2.23, 17.43], [-4.46, 4.46, 17.43], [-6.69, 0.0, 19.01], [-2.23, 0.0, 19.01], [-4.46, 4.46, 20.59], [-6.69, -2.23, 20.59], [-4.46, 0.0, 20.59], [-6.69, 2.23, 20.59], [-4.46, 2.23, 22.17], [-4.46, 6.69, 22.17], [-2.24, 6.69, 23.73], [-4.46, 0.02, 23.74], [-2.22, 2.23, 23.74], [-4.46, 4.44, 23.74], [-6.7, -0.0, 25.31], [-2.22, -0.0, 25.3], [-4.45, 4.33, 26.89], [-6.64, 6.69, 26.97], [-4.45, 0.13, 26.89], [-2.33, 6.69, 26.85], [-4.54, 6.69, 28.35], [-11.3, -0.01, 49.06], [-8.31, -2.24, 48.35], [-4.86, 6.69, 48.0], [-6.6, 4.46, 46.94], [-11.16, 2.22, 47.04], [-13.13, -0.01, 46.13], [-9.48, -0.01, 45.78], [-4.17, 4.46, 45.07], [-6.93, -2.24, 44.83], [-1.63, 6.69, 44.18], [-11.43, 2.22, 43.83], [-13.33, -0.01, 42.93], [-4.46, 6.69, 42.93], [-6.38, 4.47, 42.08], [-2.78, 4.46, 41.67], [-10.87, -0.01, 41.04], [-0.23, 6.69, 40.81], [-8.32, -2.23, 40.18], [-4.72, 6.68, 39.78], [-6.64, 4.46, 38.92], [-11.16, 2.23, 38.93], [-13.08, 0.0, 38.08], [-9.48, -0.01, 37.67], [-4.18, 4.45, 37.04], [-6.93, -2.23, 36.81], [-1.62, 6.69, 36.18], [-11.42, 2.22, 35.78], [-13.33, -0.01, 34.92], [-4.46, 6.69, 34.93], [-6.42, 4.44, 34.1], [-2.78, 4.44, 33.69], [-10.93, 0.0, 32.82], [-0.26, 6.69, 32.78], [-8.28, -2.24, 31.95], [-4.75, 6.69, 32.02], [-6.46, 4.5, 30.97], [-11.21, 2.22, 30.72], [-13.26, -0.04, 29.89], [-9.29, 0.05, 29.66], [-3.88, 4.67, 29.62], [-11.3, 4.46, 49.06], [-8.31, 2.22, 48.35], [-4.86, 2.23, 48.0], [-6.6, -0.01, 46.94], [-11.16, -2.24, 47.04], [-13.13, 4.45, 46.13], [-9.48, 4.46, 45.78], [-4.17, -0.01, 45.07], [-6.93, 2.23, 44.83], [-1.63, 2.22, 44.18], [-11.43, -2.24, 43.83], [-13.33, 4.46, 42.93], [-4.46, 2.23, 42.93], [-6.38, 0.0, 42.08], [-2.78, -0.01, 41.67], [-10.87, 4.45, 41.04], [-0.23, 2.23, 40.81], [-8.32, 2.23, 40.18], [-4.72, 2.22, 39.78], [-6.64, -0.01, 38.92], [-11.16, -2.24, 38.93], [-13.08, 4.47, 38.08], [-9.48, 4.46, 37.67], [-4.18, -0.01, 37.04], [-6.93, 2.23, 36.81], [-1.62, 2.23, 36.18], [-11.42, -2.25, 35.78], [-13.33, 4.46, 34.92], [-4.46, 2.23, 34.93], [-6.42, 0.02, 34.1], [-2.78, 0.01, 33.69], [-10.93, 4.45, 32.82], [-0.24, 2.22, 32.78], [-8.24, 2.23, 32.0], [-4.71, 2.23, 31.83], [-6.46, -0.05, 30.97], [-11.34, -2.24, 30.67], [-13.26, -4.44, 29.89], [-9.29, 4.4, 29.66], [-3.88, -0.21, 29.62]], "largest_force_eV_per_A": 0.037}, "notes_on_the_results": {"warnings": ["YNiSb's bare levels, and so the dipole, are those of its partly filled plane, and may be far from a real surface's. So may the line-up, where the crystals hardly bond.", "PrBr₃'s bare levels, and so the dipole, are those of its partly filled plane, and may be far from a real surface's. So may the line-up, where the crystals hardly bond.", "The joined cell has rearranged, moving an atom of Br in PrBr₃ by 4.0 Å, and another search could end elsewhere.", "The crystals have begun to react or mix, and the values include that. These atoms have lost at least half of their shortest bonds to their own crystal, and are bonded to the other: 2 Br of PrBr₃ (from Pr to Ni)."]}, "run_times": ["structure search with the learned potential PET-MAD and D3 (206 atoms): 231 s on 16 vCPUs (Intel Xeon).", "r²SCAN+rVV10 potentials and edges of a bulk crystal in our DFT code, 2 runs (3 to 8 atoms): 7 to 11 s each on 16 vCPUs (Intel Xeon).", "HSE06 band edges of a bulk crystal in our DFT code (3 atoms): 7 s on 16 vCPUs (AMD EPYC).", "HSE06 band edges of a bulk crystal in our DFT code (8 atoms): 16 s on 16 vCPUs (AMD EPYC).", "r²SCAN+rVV10 relaxation of a slab in our DFT code, 3 runs (80 to 206 atoms): 130 to 1,771 s each on 16 vCPUs (Intel Xeon).", "r²SCAN+rVV10 single point of a slab in our DFT code (206 atoms): 317 s on 60 vCPUs (Intel Xeon).", "r²SCAN+rVV10 single point of a slab in our DFT code, 2 runs (80 to 126 atoms): 76 to 485 s each on 16 vCPUs (Intel Xeon)."]}